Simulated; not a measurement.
{"formula": "K2Pd3NpS6", "space_group": "Fmmm", "property": "orbital make-up of the electronic states", "method": {"name": "r²SCAN, with Löwdin's projections of the states", "program": "our DFT code", "known_error": "In our tests on 61 crystals, our DFT code and VASP agreed within 0.05 eV on a centre and 1 point on a share nine times in ten, but another choice of orbitals often changes a share by 10 to 60% of itself, and typically moves a centre by 0.1 eV, or by 0.3 for an early metal's d and 0.7 for a metal's p."}, "notes": ["Our DFT code projects the states on free atoms' orbitals, made orthogonal by Löwdin's method, and our own script averages over energy, so counts and shares are approximate.", "A shell's centre is the mean energy of the middle 80% of its filled states, over all its element's atoms, and its marks are the means around their 10% and 90% points. Its count includes its share of the bonds, so a formally empty shell has one too.", "Energies are from the valence-band top, and states are counted down to −12 eV, or −17 for K 3p, Np 6d and S 3p. A shell may have gaps between its marks, so its centre is a mean and needn't be a level. Weight in a distant band can pull a mark far out, and the centre too.", "In reality the 5f states of Np are much changed by spin–orbit coupling and by correlation, which are left out, so their figures are only a rough guide.", "The shares of the highest filled and the lowest empty state are means over any states that are degenerate with them. Those within 0.3 eV can differ, since a flatter band nearby can outweigh that state.", "The rest of the states lies in shells that aren't named, such as most elements' outer s, or in no orbital, as between the atoms. Most metals' empty p shells aren't projected on, so their neighbours' counts and shares take in part of that weight.", "The d shell of Np is wide enough to take in part of the neighbours' states, so its weight in the filled states can be too high.", "The remaining notes are on the crystal's structure and ground state.", "A partly filled 5f shell has several states in r²SCAN, and a calculation can end in one that is up to 0.1 eV per atom above the lowest, with another gap and another ranking of the magnetic orders.", "The ground state's moments on neptunium are the spins alone, without the orbital moments that spin–orbit coupling brings. The real moments on neptunium, and their order, may be quite different, or they may vanish.", "r²SCAN puts the filled 5f levels of neptunium too high and the empty ones too low, so the real gap may be much wider than r²SCAN's.", "r²SCAN can choose the wrong magnetic order, or give one to a crystal that really has none."], "values": {"filled_shells": {"K 3p": {"electrons_per_atom": 6.0, "centre_eV": -13.49, "lower_mark_eV": -13.7, "upper_mark_eV": -13.0}, "Pd 4d": {"electrons_per_atom": 8.8, "centre_eV": -2.57, "lower_mark_eV": -4.7, "upper_mark_eV": -0.6}, "Np 6d": {"electrons_per_atom": 2.5, "centre_eV": null, "lower_mark_eV": null, "upper_mark_eV": -0.9}, "Np 5f": {"electrons_per_atom": 3.9, "centre_eV": -0.7, "lower_mark_eV": -2.1, "upper_mark_eV": -0.1}, "S 3p": {"electrons_per_atom": 4.6, "centre_eV": -2.54, "lower_mark_eV": -4.7, "upper_mark_eV": -0.5}}, "shares_within_0.3_eV_of_the_valence_band_top_percent": {"S 3p": 39, "Np 5f": 38, "Pd 4d": 18, "Np 6d": 2, "the rest": 2}, "shares_within_0.3_eV_of_the_conduction_band_bottom_percent": {"Np 5f": 76, "S 3p": 13, "Pd 4d": 7, "Np 6d": 3, "the rest": 2}, "shares_of_the_highest_filled_state_percent": {"S 3p": 52, "Np 5f": 39, "Pd 4d": 6, "the rest": 2}, "shares_of_the_lowest_empty_state_percent": {"Np 5f": 70, "S 3p": 14, "Pd 4d": 9, "Np 6d": 6, "the rest": 1}}, "structure": {"cell": {"a": 9.733, "b": 14.165, "c": 16.772}, "sites": [["K", "8f", 0.25, 0.25, 0.25], ["K", "8h", 0, 0.2071, 0], ["Pd", "8g", 0.3281, 0, 0], ["Pd", "16n", 0.1619, 0, 0.1562], ["Np", "8i", 0, 0, 0.3277], ["S", "16m", 0, 0.1155, 0.1961], ["S", "32p", 0.1881, 0.1136, 0.3986]], "relaxed_in": "r²SCAN", "starting_structure": "a guess, made by putting other elements into another crystal's structure, and relaxing or resizing it with learned potentials"}, "ground_state": {"method": "r²SCAN", "program": "our DFT code", "energy_above_hull_meV_per_atom": 0, "magnetic_order": "antiferromagnetic"}, "notes_on_the_results": {"notes": ["Part of Np 6d lies far down, among the s bands, which pull its lower mark down to −12.4 eV, and can pull its centre too, which comes out at −4.10 eV, so neither is given as a value.", "The highest energy at which K 3p holds most of the states is −13.06 eV, with no empty range between that and the next filled states."]}, "run_times": {"this_property": ["Our DFT code, r²SCAN single point with density of states (24 atoms, 4×4×4 k-mesh, 8×8×8 k-mesh for the density of states, spin-polarised): 2.8 min on 16 vCPUs (AMD EPYC)."]}}